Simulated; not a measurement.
{"material": "R-3c Al₂O₃(01-12) on P4₂/mnm MgF₂(100)", "family": "junctions of semiconductors and insulators", "design": {"substrate": "MgF2", "film": "Al2O3", "fit": 1}, "method": "One abrupt interface between two stoichiometric slabs in vacuum, at 0 K, with the film strained to the substrate. Indices are on the axes of each space group's standard setting. Each crystal was relaxed beforehand in r²SCAN+rVV10 in VASP. The learned potential PET-MAD ranked its faces and endings, and with D3 chose the arrangement, and but for magnetic metals and some other magnets set the film's thinning and inner displacements and each slab's far face, which DFT holds as they are. r²SCAN+rVV10 in our DFT code (PAW, 480 eV, dipole correction) relaxed up to 6 Å on each side of the interface, and the same atoms of each slab alone, for up to three pairs of endings. The values are those of the pair with the highest work of separation less the cost of its two cuts, which is the potential's less what the bare slabs gain in DFT. Band edges are those of the unstrained bulk crystals in HSE06, plus any spin–orbit shift from r²SCAN in VASP, lined up by the atoms' potentials in each slab's middle, and followed to the interface along any field there.", "check_against_measurements": {"summary": "The valence offsets were compared with published measurements on 103 pairs, whatever face was measured, and the conduction offsets on 40, many of them derived from measured gaps. They were 0.91 and 0.93 eV off (root mean square). Half of the valence offsets were within 0.38 eV, but 19 missed by over 1 eV, and the worst by 3.9 eV. Sorted afterwards, those with a face that is said to be made neutral by a partly filled plane, or with a warning of a field, did no better than predicting no change, and those with a gap of over 6 eV were about 1.2 eV off. The work and the dipole are unchecked. About a fifth of the library was added after this comparison: most of its magnets, ordered alloys and semimetals, every crystal of over 24 atoms, and those with Pr, Nd or a noble gas.", "properties": {"valence offset": {"bar": "missed, with a mean error in a change of 0.92 eV, against a bar of 0.35 and 1.76 for predicting no change", "least_change_taken_as_resolved": "0.95 eV"}, "conduction offset": {"bar": "missed, with a mean error in a change of 0.70 eV, against a bar of 0.35 and 1.42 for predicting no change", "least_change_taken_as_resolved": "0.95 eV"}}}, "known_limit": "Our DFT code often warns that a k-mesh, which is shifted off Γ, lacks the crystal's symmetry. For 107 bulk crystals with that warning, the HSE06 gaps were within 0.1 eV of VASP's. Its effect on the slabs is untested.", "warnings": ["Nothing tests how far the two crystals would react in time, or whether this interface could be grown. Other faces, endings or oxygen contents can give very different values."], "caution": "Some of these results are doubtful; see the notes after them.", "substrate": {"formula": "MgF2", "space_group": "P4_2/mnm", "lattice_lengths_A": [4.586, 4.586, 3.027], "face": "(100)", "cells_in_the_ending": 1, "outer_planes_before_relaxing": "F, Mg at 0.9 Å, F at 1.8 Å, F at 2.3 Å", "on_the_relaxed_bare_face": "each element's outermost atom lies at a depth of 0.0 Å for F and 1.0 Å for Mg", "hse06_gap_eV": 9.63, "r2scan_rvv10_gap_without_spin_orbit_coupling_eV": 8.14, "spin_orbit_coupling_included": false, "bare_ionisation_energy_eV": 11.62, "bare_electron_affinity_eV": 1.98}, "film": {"formula": "Al2O3", "space_group": "R-3c", "lattice_lengths_A": [4.749, 4.749, 12.952], "face": "(01-12)", "cells_in_the_ending": 1, "outer_planes_before_relaxing": "O₂, Al₂ at 0.4 Å, O₂ at 1.1 Å, Al₂ at 1.8 Å", "on_the_relaxed_bare_face": "each element's outermost atom lies at a depth of 0.0 Å for O and 0.4 Å for Al", "note": "The lattice lengths are the unstrained crystal's, and the bare levels the strained film's.", "hse06_gap_eV": 8.2, "r2scan_rvv10_gap_without_spin_orbit_coupling_eV": 7.18, "spin_orbit_coupling_included": false, "bare_ionisation_energy_eV": 8.2, "bare_electron_affinity_eV": -0.0}, "fit": "3 cells of Al₂O₃(01-12) on 5 of MgF₂(100), with [2-1-10] along [010], in 69.4 Å² and 270 atoms; the film is strained by −1.4% and −3.4% in the plane and +2.2% along its normal", "values": {"valence_offset_eV": 2.58, "conduction_offset_eV": 1.14, "work_of_separation_J_per_m2": 1.78, "shortest_distance_across_A": 1.77, "interface_dipole_eV": -0.84, "alignment": "staggered (type II), with the lower conduction edge in MgF₂ and the higher valence edge in Al₂O₃"}, "standard_errors": {}, "definitions": {"valence_offset_eV": "The film's valence edge less the substrate's.", "conduction_offset_eV": "The film's conduction edge less the substrate's.", "work_of_separation_J_per_m2": "The energy to part the interface into two relaxed slabs, with the film still strained.", "shortest_distance_across_A": "The shortest distance between an atom of the substrate and one of the film.", "interface_dipole_eV": "How far joining raises the film's levels against the substrate's, from where a common vacuum level puts them."}, "search": ["the learned potential PET-MAD, with D3's dispersion, relaxed 32 placings, and has a work of separation of 1.58 J/m² for this one", "MgF₂ ends, before relaxing and in one cell of its face, in F, Mg at 0.9 Å, F at 1.8 Å, F at 2.3 Å", "Al₂O₃ ends, before relaxing and in one cell of its face, in O₂, Al₂ at 0.4 Å, O₂ at 1.1 Å, Al₂ at 1.8 Å"], "other_endings": [], "bonding": "shortest distance across 1.77 Å (Al–F, the film's atom first); contacts within 1.17 times their covalent radii and 0.7 Å of both atoms' shortest: Al–F 7.2 per nm² at 1.77–1.87 Å, O–Mg 7.2 per nm² at 1.99–2.19 Å", "structure": {"cell_A": [[0.0, 4.586, 0.0], [-15.133, 0.0, 0.0], [0.0, 0.0, 50.4]], "symbols": "F Mg F F Mg F F Mg F F Mg F F Mg F F Mg F F Mg F F Mg F F Mg F F Mg F F Mg F F Mg F F Mg F F Mg F F Mg F F Mg F F Mg F F Mg F F Mg F F Mg F F Mg F F Mg F F Mg F F Mg F F Mg F F Mg F F Mg F F Mg F F Mg F F Mg F F Mg F F Mg F F Mg F F Mg F F Mg F F Mg F F Mg F F Mg F F Mg F F Mg F O O Al Al O O Al Al O O O O Al Al O O Al Al O O O O Al Al O O Al Al O O O O Al Al O O Al Al O O O O Al Al O O Al Al O O O O Al Al O O Al Al O O O O Al Al O O Al Al O O O O Al Al O O Al Al O O O O Al Al O O Al Al O O O O Al Al O O Al Al O O O O Al Al O O Al Al O O O O Al Al O O Al Al O O O O Al Al O O Al Al O O O O Al Al O O Al Al O O O O Al Al O O Al Al O O", "substrate_atoms": 120, "positions_from_the_learned_potential_A": [[-12.11, 1.64, 7.44], [-10.59, 2.24, 8.42], [-12.11, 3.31, 9.26], [-10.59, 0.95, 9.88], [-12.11, 0.0, 10.76], [-10.59, 3.66, 11.64], [-12.11, 1.37, 12.17], [-10.59, 2.29, 13.07], [-12.11, 3.2, 13.97], [-10.59, 0.9, 14.45], [-12.11, 0.0, 15.36], [-10.59, 3.68, 16.26], [-12.11, 1.39, 16.75], [-10.59, 2.29, 17.65], [-12.11, 3.2, 18.56], [-10.59, 0.9, 19.04], [-12.11, 0.0, 19.95], [-10.6, 3.64, 20.81], [-12.11, 1.35, 21.34], [-10.6, 2.25, 22.24], [-12.08, 3.25, 23.05], [-10.56, 0.91, 23.73], [-12.1, 4.56, 24.59], [-10.71, 3.45, 25.33], [-9.08, 1.64, 7.44], [-7.57, 2.24, 8.42], [-9.08, 3.31, 9.26], [-7.57, 0.95, 9.88], [-9.08, 0.0, 10.76], [-7.57, 3.66, 11.64], [-9.08, 1.37, 12.17], [-7.57, 2.29, 13.07], [-9.08, 3.2, 13.97], [-7.57, 0.9, 14.45], [-9.08, 0.0, 15.36], [-7.57, 3.68, 16.26], [-9.08, 1.39, 16.75], [-7.57, 2.29, 17.65], [-9.08, 3.2, 18.56], [-7.57, 0.9, 19.04], [-9.08, 0.0, 19.95], [-7.55, 3.65, 20.8], [-9.07, 1.34, 21.34], [-7.59, 2.3, 22.22], [-9.11, 3.25, 23.0], [-7.7, 0.85, 23.66], [-9.11, 4.37, 24.58], [-8.13, 2.77, 25.29], [-6.05, 1.64, 7.44], [-4.54, 2.24, 8.42], [-6.05, 3.31, 9.26], [-4.54, 0.95, 9.88], [-6.05, 0.0, 10.76], [-4.54, 3.66, 11.64], [-6.05, 1.37, 12.17], [-4.54, 2.29, 13.07], [-6.05, 3.2, 13.97], [-4.54, 0.9, 14.45], [-6.05, 0.0, 15.36], [-4.54, 3.68, 16.26], [-6.05, 1.39, 16.75], [-4.54, 2.29, 17.65], [-6.05, 3.2, 18.56], [-4.54, 0.9, 19.04], [-6.05, 0.0, 19.95], [-4.52, 3.68, 20.87], [-6.02, 1.33, 21.45], [-4.53, 2.37, 22.31], [-6.11, 3.31, 23.07], [-4.42, 1.03, 23.84], [-6.09, 0.34, 24.47], [-5.4, 3.41, 25.38], [-3.03, 1.64, 7.44], [-1.51, 2.24, 8.42], [-3.03, 3.31, 9.26], [-1.51, 0.95, 9.88], [-3.03, 0.0, 10.76], [-1.51, 3.66, 11.64], [-3.03, 1.37, 12.17], [-1.51, 2.29, 13.07], [-3.03, 3.2, 13.97], [-1.51, 0.9, 14.45], [-3.03, 0.0, 15.36], [-1.51, 3.68, 16.26], [-3.03, 1.39, 16.75], [-1.51, 2.29, 17.65], [-3.03, 3.2, 18.56], [-1.51, 0.9, 19.04], [-3.03, 0.0, 19.95], [-1.53, 3.69, 20.89], [-3.03, 1.4, 21.43], [-1.51, 2.32, 22.3], [-3.02, 3.26, 23.32], [-1.47, 1.0, 23.8], [-2.93, 0.04, 24.78], [-1.25, 3.62, 25.41], [-0.0, 1.64, 7.44], [-13.62, 2.24, 8.42], [-0.0, 3.31, 9.26], [-13.62, 0.95, 9.88], [-0.0, 0.0, 10.76], [-13.62, 3.66, 11.64], [-15.13, 1.37, 12.17], [-13.62, 2.29, 13.07], [0.0, 3.2, 13.97], [-13.62, 0.9, 14.45], [0.0, 0.0, 15.36], [-13.62, 3.68, 16.26], [0.0, 1.39, 16.75], [-13.62, 2.29, 17.65], [0.0, 3.2, 18.56], [-13.62, 0.9, 19.04], [0.0, 0.0, 19.95], [-13.64, 3.66, 20.83], [-0.01, 1.36, 21.39], [-13.59, 2.3, 22.22], [-15.09, 3.23, 23.12], [-13.52, 0.86, 23.61], [-14.99, 0.05, 24.47], [-13.35, 2.9, 25.24], [-3.74, 0.28, 42.96], [-1.21, 1.14, 42.96], [-4.62, 1.74, 42.55], [-2.1, 4.27, 42.55], [-0.63, 3.27, 41.98], [-3.15, 2.74, 41.99], [-4.24, 4.12, 41.2], [-1.72, 1.88, 41.2], [-15.09, 1.15, 40.77], [-2.48, 0.27, 40.77], [-1.64, 2.56, 39.46], [-4.16, 3.44, 39.46], [-2.42, 4.16, 39.09], [-15.03, 1.85, 39.09], [-3.51, 0.98, 38.35], [-0.98, 0.44, 38.35], [-2.07, 1.85, 37.61], [-4.59, 4.16, 37.61], [-2.85, 3.44, 37.26], [-0.33, 2.56, 37.26], [-4.51, 0.27, 35.89], [-1.99, 1.15, 35.89], [-0.25, 1.86, 35.54], [-2.77, 4.14, 35.54], [-1.33, 3.27, 34.8], [-3.85, 2.73, 34.8], [-15.02, 4.14, 34.06], [-2.42, 1.86, 34.06], [-0.67, 1.15, 33.71], [-3.2, 0.27, 33.71], [-2.34, 2.56, 32.34], [-14.95, 3.44, 32.34], [-3.12, 4.16, 31.99], [-0.59, 1.85, 32.0], [-4.2, 0.97, 31.27], [-1.67, 0.44, 31.28], [-2.76, 1.85, 30.57], [-0.23, 4.17, 30.52], [-3.55, 3.44, 30.21], [-1.01, 2.57, 30.17], [-0.13, 0.3, 28.81], [-2.7, 1.13, 28.92], [-0.88, 1.91, 28.45], [-3.47, 4.13, 28.53], [-2.05, 3.29, 27.81], [-4.53, 2.73, 27.73], [-0.64, 4.25, 27.05], [-3.07, 1.79, 27.25], [-1.48, 1.21, 26.75], [-3.85, 0.32, 26.6], [-13.83, 0.28, 42.96], [-11.3, 1.14, 42.96], [-14.71, 1.74, 42.55], [-12.18, 4.27, 42.55], [-10.72, 3.27, 41.98], [-13.24, 2.74, 41.99], [-14.33, 4.12, 41.2], [-11.81, 1.88, 41.2], [-10.04, 1.15, 40.77], [-12.56, 0.27, 40.77], [-11.73, 2.56, 39.46], [-14.25, 3.44, 39.46], [-12.51, 4.16, 39.09], [-9.99, 1.85, 39.09], [-13.6, 0.98, 38.35], [-11.07, 0.44, 38.35], [-12.16, 1.85, 37.61], [-14.68, 4.16, 37.61], [-12.94, 3.44, 37.26], [-10.42, 2.56, 37.26], [-14.6, 0.27, 35.89], [-12.08, 1.15, 35.89], [-10.33, 1.86, 35.54], [-12.86, 4.14, 35.54], [-11.42, 3.27, 34.8], [-13.94, 2.73, 34.8], [-9.98, 4.14, 34.06], [-12.5, 1.86, 34.06], [-10.76, 1.15, 33.71], [-13.29, 0.27, 33.71], [-12.43, 2.56, 32.34], [-9.9, 3.44, 32.34], [-13.2, 4.16, 31.99], [-10.68, 1.85, 32.0], [-14.28, 0.98, 31.26], [-11.76, 0.44, 31.25], [-12.84, 1.84, 30.48], [-10.33, 4.16, 30.47], [-13.63, 3.44, 30.16], [-11.12, 2.57, 30.12], [-10.27, 0.29, 28.76], [-12.79, 1.14, 28.78], [-11.07, 1.87, 28.37], [-13.52, 4.13, 28.45], [-12.14, 3.25, 27.63], [-14.64, 2.83, 27.64], [-10.66, 4.2, 26.99], [-13.24, 1.9, 26.74], [-11.65, 1.02, 26.47], [-14.23, 0.44, 26.34], [-8.78, 0.28, 42.96], [-6.26, 1.14, 42.96], [-9.66, 1.74, 42.55], [-7.14, 4.27, 42.55], [-5.67, 3.27, 41.98], [-8.19, 2.74, 41.99], [-9.28, 4.12, 41.2], [-6.76, 1.88, 41.2], [-5.0, 1.15, 40.77], [-7.52, 0.27, 40.77], [-6.68, 2.56, 39.46], [-9.2, 3.44, 39.46], [-7.47, 4.16, 39.09], [-4.94, 1.85, 39.09], [-8.55, 0.98, 38.35], [-6.03, 0.44, 38.35], [-7.11, 1.85, 37.61], [-9.63, 4.16, 37.61], [-7.89, 3.44, 37.26], [-5.37, 2.56, 37.26], [-9.56, 0.27, 35.89], [-7.03, 1.15, 35.89], [-5.29, 1.86, 35.54], [-7.81, 4.14, 35.54], [-6.38, 3.27, 34.8], [-8.9, 2.73, 34.8], [-4.94, 4.14, 34.06], [-7.46, 1.86, 34.06], [-5.72, 1.15, 33.71], [-8.24, 0.27, 33.71], [-7.38, 2.56, 32.34], [-4.86, 3.44, 32.34], [-8.16, 4.16, 31.99], [-5.64, 1.85, 32.0], [-9.25, 0.98, 31.24], [-6.73, 0.44, 31.26], [-7.82, 1.84, 30.47], [-5.3, 4.15, 30.53], [-8.59, 3.45, 30.12], [-6.07, 2.55, 30.15], [-5.2, 0.26, 28.8], [-7.71, 1.12, 28.78], [-6.02, 1.85, 28.42], [-8.5, 4.14, 28.37], [-7.04, 3.23, 27.66], [-9.59, 2.75, 27.64], [-5.55, 4.15, 27.0], [-8.1, 1.87, 26.81], [-6.44, 1.02, 26.48], [-9.01, 0.35, 26.54]], "relaxed_positions_A": [[-12.11, 1.64, 7.44], [-10.59, 2.24, 8.42], [-12.11, 3.31, 9.26], [-10.59, 0.95, 9.88], [-12.11, 0.0, 10.76], [-10.59, 3.66, 11.64], [-12.11, 1.37, 12.17], [-10.59, 2.29, 13.07], [-12.11, 3.2, 13.97], [-10.59, 0.9, 14.45], [-12.11, 0.0, 15.36], [-10.59, 3.68, 16.26], [-12.11, 1.39, 16.75], [-10.59, 2.29, 17.65], [-12.11, 3.2, 18.56], [-10.59, 0.9, 19.04], [-12.11, 0.0, 19.95], [-10.59, 3.63, 20.81], [-12.09, 1.36, 21.36], [-10.58, 2.27, 22.27], [-12.06, 3.28, 23.06], [-10.49, 0.92, 23.74], [-12.05, 4.6, 24.59], [-10.65, 3.5, 25.34], [-9.08, 1.64, 7.44], [-7.57, 2.24, 8.42], [-9.08, 3.31, 9.26], [-7.57, 0.95, 9.88], [-9.08, 0.0, 10.76], [-7.57, 3.66, 11.64], [-9.08, 1.37, 12.17], [-7.57, 2.29, 13.07], [-9.08, 3.2, 13.97], [-7.57, 0.9, 14.45], [-9.08, 0.0, 15.36], [-7.57, 3.68, 16.26], [-9.08, 1.39, 16.75], [-7.57, 2.29, 17.65], [-9.08, 3.2, 18.56], [-7.57, 0.9, 19.04], [-9.08, 0.0, 19.95], [-7.55, 3.64, 20.81], [-9.1, 1.32, 21.34], [-7.59, 2.21, 22.16], [-9.05, 3.22, 23.04], [-7.52, 0.84, 23.73], [-8.96, 4.39, 24.61], [-8.07, 2.72, 25.35], [-6.05, 1.64, 7.44], [-4.54, 2.24, 8.42], [-6.05, 3.31, 9.26], [-4.54, 0.95, 9.88], [-6.05, 0.0, 10.76], [-4.54, 3.66, 11.64], [-6.05, 1.37, 12.17], [-4.54, 2.29, 13.07], [-6.05, 3.2, 13.97], [-4.54, 0.9, 14.45], [-6.05, 0.0, 15.36], [-4.54, 3.68, 16.26], [-6.05, 1.39, 16.75], [-4.54, 2.29, 17.65], [-6.05, 3.2, 18.56], [-4.54, 0.9, 19.04], [-6.05, 0.0, 19.95], [-4.52, 3.67, 20.87], [-6.0, 1.33, 21.34], [-4.52, 2.32, 22.28], [-6.14, 2.99, 23.14], [-4.48, 1.17, 23.96], [-6.2, 1.85, 24.79], [-5.48, 3.54, 25.39], [-3.03, 1.64, 7.44], [-1.51, 2.24, 8.42], [-3.03, 3.31, 9.26], [-1.51, 0.95, 9.88], [-3.03, 0.0, 10.76], [-1.51, 3.66, 11.64], [-3.03, 1.37, 12.17], [-1.51, 2.29, 13.07], [-3.03, 3.2, 13.97], [-1.51, 0.9, 14.45], [-3.03, 0.0, 15.36], [-1.51, 3.68, 16.26], [-3.03, 1.39, 16.75], [-1.51, 2.29, 17.65], [-3.03, 3.2, 18.56], [-1.51, 0.9, 19.04], [-3.03, 0.0, 19.95], [-1.53, 3.68, 20.88], [-3.01, 1.38, 21.43], [-1.51, 2.34, 22.33], [-3.04, 3.31, 23.3], [-1.49, 1.02, 23.8], [-3.02, 0.09, 24.77], [-1.29, 3.68, 25.42], [-0.0, 1.64, 7.44], [-13.62, 2.24, 8.42], [-0.0, 3.31, 9.26], [-13.62, 0.95, 9.88], [-0.0, 0.0, 10.76], [-13.62, 3.66, 11.64], [-15.13, 1.37, 12.17], [-13.62, 2.29, 13.07], [0.0, 3.2, 13.97], [-13.62, 0.9, 14.45], [0.0, 0.0, 15.36], [-13.62, 3.68, 16.26], [0.0, 1.39, 16.75], [-13.62, 2.29, 17.65], [0.0, 3.2, 18.56], [-13.62, 0.9, 19.04], [0.0, 0.0, 19.95], [-13.63, 3.66, 20.82], [-0.01, 1.37, 21.4], [-13.58, 2.31, 22.24], [-15.09, 3.26, 23.13], [-13.51, 0.88, 23.63], [-14.99, 0.05, 24.51], [-13.36, 2.97, 25.24], [-3.77, 0.35, 43.0], [-1.25, 1.21, 43.0], [-4.65, 1.81, 42.59], [-2.13, 4.34, 42.59], [-0.66, 3.34, 42.02], [-3.18, 2.81, 42.03], [-4.27, 4.19, 41.24], [-1.75, 1.95, 41.24], [-15.12, 1.22, 40.81], [-2.51, 0.34, 40.81], [-1.67, 2.64, 39.5], [-4.19, 3.51, 39.5], [-2.46, 4.23, 39.13], [-15.07, 1.92, 39.13], [-3.54, 1.05, 38.39], [-1.02, 0.51, 38.39], [-2.1, 1.92, 37.65], [-4.62, 4.23, 37.65], [-2.88, 3.51, 37.3], [-0.36, 2.63, 37.3], [-4.55, 0.34, 35.93], [-2.02, 1.22, 35.93], [-0.28, 1.93, 35.58], [-2.8, 4.21, 35.58], [-1.37, 3.34, 34.84], [-3.89, 2.8, 34.84], [-15.06, 4.21, 34.1], [-2.45, 1.93, 34.1], [-0.71, 1.22, 33.75], [-3.23, 0.34, 33.75], [-2.37, 2.63, 32.38], [-14.98, 3.51, 32.38], [-3.15, 4.23, 32.03], [-0.63, 1.92, 32.04], [-4.24, 1.05, 31.31], [-1.7, 0.51, 31.31], [-2.79, 1.92, 30.6], [-0.26, 4.23, 30.55], [-3.59, 3.51, 30.24], [-1.04, 2.64, 30.21], [-0.17, 0.36, 28.84], [-2.74, 1.21, 28.95], [-0.92, 1.98, 28.48], [-3.51, 4.21, 28.56], [-2.09, 3.37, 27.84], [-4.56, 2.82, 27.75], [-0.68, 4.31, 27.07], [-3.1, 1.87, 27.27], [-1.51, 1.28, 26.78], [-3.89, 0.41, 26.62], [-13.86, 0.35, 43.0], [-11.34, 1.21, 43.0], [-14.74, 1.81, 42.59], [-12.22, 4.34, 42.59], [-10.75, 3.34, 42.02], [-13.27, 2.81, 42.03], [-14.36, 4.19, 41.24], [-11.84, 1.95, 41.24], [-10.08, 1.22, 40.81], [-12.6, 0.34, 40.81], [-11.76, 2.64, 39.5], [-14.28, 3.51, 39.5], [-12.55, 4.23, 39.13], [-10.02, 1.92, 39.13], [-13.63, 1.05, 38.39], [-11.11, 0.51, 38.39], [-12.19, 1.92, 37.65], [-14.71, 4.23, 37.65], [-12.97, 3.51, 37.3], [-10.45, 2.63, 37.3], [-14.64, 0.34, 35.93], [-12.11, 1.22, 35.93], [-10.37, 1.93, 35.58], [-12.89, 4.21, 35.58], [-11.46, 3.34, 34.84], [-13.98, 2.8, 34.84], [-10.02, 4.21, 34.1], [-12.54, 1.93, 34.1], [-10.8, 1.22, 33.75], [-13.32, 0.34, 33.75], [-12.46, 2.63, 32.38], [-9.94, 3.51, 32.38], [-13.24, 4.23, 32.03], [-10.72, 1.92, 32.04], [-14.32, 1.04, 31.29], [-11.8, 0.51, 31.28], [-12.88, 1.9, 30.52], [-10.37, 4.23, 30.51], [-13.67, 3.5, 30.18], [-11.16, 2.63, 30.16], [-10.31, 0.35, 28.79], [-12.82, 1.2, 28.81], [-11.13, 1.94, 28.42], [-13.56, 4.19, 28.47], [-12.17, 3.31, 27.64], [-14.67, 2.88, 27.65], [-10.68, 4.25, 27.0], [-13.27, 1.96, 26.75], [-11.68, 1.07, 26.47], [-14.26, 0.49, 26.38], [-8.82, 0.35, 43.0], [-6.29, 1.21, 43.0], [-9.7, 1.81, 42.59], [-7.17, 4.34, 42.59], [-5.71, 3.34, 42.02], [-8.23, 2.81, 42.03], [-9.32, 4.19, 41.24], [-6.8, 1.95, 41.24], [-5.03, 1.22, 40.81], [-7.56, 0.34, 40.81], [-6.72, 2.64, 39.5], [-9.24, 3.51, 39.5], [-7.5, 4.23, 39.13], [-4.98, 1.92, 39.13], [-8.59, 1.05, 38.39], [-6.06, 0.51, 38.39], [-7.15, 1.92, 37.65], [-9.67, 4.23, 37.65], [-7.93, 3.51, 37.3], [-5.41, 2.63, 37.3], [-9.59, 0.34, 35.93], [-7.07, 1.22, 35.93], [-5.33, 1.93, 35.58], [-7.85, 4.21, 35.58], [-6.41, 3.34, 34.84], [-8.93, 2.8, 34.84], [-4.97, 4.21, 34.1], [-7.49, 1.93, 34.1], [-5.75, 1.22, 33.75], [-8.28, 0.34, 33.75], [-7.42, 2.63, 32.38], [-4.89, 3.51, 32.38], [-8.2, 4.23, 32.03], [-5.67, 1.92, 32.04], [-9.29, 1.05, 31.28], [-6.76, 0.51, 31.29], [-7.85, 1.92, 30.53], [-5.33, 4.23, 30.56], [-8.63, 3.52, 30.17], [-6.1, 2.63, 30.19], [-5.23, 0.35, 28.84], [-7.77, 1.22, 28.83], [-6.04, 1.94, 28.46], [-8.54, 4.22, 28.43], [-7.08, 3.35, 27.71], [-9.64, 2.8, 27.69], [-5.6, 4.26, 27.0], [-8.17, 1.92, 26.98], [-6.45, 1.2, 26.65], [-9.0, 0.39, 26.59]], "largest_force_eV_per_A": 0.026}, "notes_on_the_results": {"warnings": ["The joined cell has rearranged, moving an atom of Mg in MgF₂ by 1.9 Å, and another search could end elsewhere.", "The crystals have begun to react or mix, and the values include that. These atoms have lost at least half of their shortest bonds to their own crystal, and are bonded to the other: 1 F of MgF₂ (from Mg to Al)."]}, "run_times": ["structure search with the learned potential PET-MAD and D3 (270 atoms): 579 s on 16 vCPUs (Intel Xeon).", "r²SCAN+rVV10 potentials and edges of a bulk crystal in our DFT code, 2 runs (6 to 10 atoms): 3 to 8 s each on 16 vCPUs (AMD EPYC).", "HSE06 band edges of a bulk crystal in our DFT code, 2 runs (6 to 10 atoms): 5 to 20 s each on 16 vCPUs (Intel Xeon).", "r²SCAN+rVV10 relaxation of a slab in our DFT code, 3 runs (120 to 270 atoms): 88 to 1,270 s each on 16 vCPUs (AMD EPYC).", "r²SCAN+rVV10 single point of a slab in our DFT code, 3 runs (120 to 270 atoms): 78 to 372 s each on 16 vCPUs (AMD EPYC)."]}